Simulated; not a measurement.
{"formula": "Cs2ZrSb2", "space_group": "Ibam", "property": "orbital make-up of the electronic states", "method": {"name": "r²SCAN+rVV10, with Löwdin's projections of the states", "program": "our DFT code", "known_error": "In our tests on 61 crystals, our DFT code and VASP agreed within 0.05 eV on a centre and 1 point on a share nine times in ten, but another choice of orbitals often changes a share by 10 to 60% of itself, and typically moves a centre by 0.1 eV, or by 0.3 for an early metal's d and 0.7 for a metal's p."}, "notes": ["Our DFT code projects the states on free atoms' orbitals, made orthogonal by Löwdin's method, and our own script averages over energy, so counts and shares are approximate.", "A shell's centre is the mean energy of the middle 80% of its filled states, over all its element's atoms, and its marks are the means around their 10% and 90% points. Its count includes its share of the bonds, so a formally empty shell has one too.", "Energies are from the valence-band top, and states are counted down to −17 eV. A shell may have gaps between its marks, so its centre is a mean and needn't be a level. Weight in a distant band can pull a mark far out, and the centre too.", "The shares of the highest filled and the lowest empty state are means over any states that are degenerate with them. Those within 0.3 eV can differ, since a flatter band nearby can outweigh that state.", "The rest of the states lies in shells that aren't named, such as most elements' outer s, or in no orbital, as between the atoms. Most metals' empty p shells aren't projected on, so their neighbours' counts and shares take in part of that weight.", "The empty d shell of Cs isn't projected on, so the other atoms' shares take in part of that weight.", "These states are calculated without spin–orbit coupling, which would split Cs 5p and Sb 5p.", "The remaining notes are on the crystal's structure and ground state.", "Without spin–orbit coupling, a narrow gap in r²SCAN+rVV10 of a compound of Sb, Te, Hg or Tl can be too wide as well as too narrow."], "values": {"filled_shells": {"Cs 5p": {"electrons_per_atom": 6.0, "centre_eV": -9.59, "lower_mark_eV": -9.9, "upper_mark_eV": -9.2}, "Zr 4d": {"electrons_per_atom": 2.8, "centre_eV": -1.73, "lower_mark_eV": null, "upper_mark_eV": -1.1}, "Sb 5s": {"electrons_per_atom": 1.7, "centre_eV": -8.4, "lower_mark_eV": -9.4, "upper_mark_eV": -7.7}, "Sb 5p": {"electrons_per_atom": 4.2, "centre_eV": -1.56, "lower_mark_eV": -2.5, "upper_mark_eV": -0.9}}, "shares_within_0.3_eV_of_the_valence_band_top_percent": {"Sb 5p": 89, "Zr 4d": 6, "the rest": 5}, "shares_within_0.3_eV_of_the_conduction_band_bottom_percent": {"Zr 4d": 79, "Sb 5p": 7, "Sb 5s": 2, "the rest": 12}, "shares_of_the_highest_filled_state_percent": {"Sb 5p": 95, "Zr 4d": 2, "the rest": 3}, "shares_of_the_lowest_empty_state_percent": {"Zr 4d": 69, "Sb 5p": 14, "Sb 5s": 2, "the rest": 15}}, "structure": {"cell": {"a": 8.227, "b": 15.456, "c": 7.338}, "sites": [["Cs", "8j", 0.1497, 0.3485, 0], ["Zr", "4a", 0, 0, 0.25], ["Sb", "8j", 0.182, 0.0992, 0]], "relaxed_in": "r²SCAN+rVV10", "starting_structure": "a guess, made by putting other elements into another crystal's structure, and relaxing or resizing it with learned potentials"}, "ground_state": {"method": "r²SCAN+rVV10", "program": "our DFT code", "energy_above_hull_meV_per_atom": 28, "magnetic_order": "none"}, "notes_on_the_results": {"notes": ["Part of Zr 4d lies far down, among the s bands, which pull its lower mark down to −5.4 eV, so that isn't given as a value.", "The highest energy at which Cs 5p holds most of the states is −9.40 eV, and the next band begins 0.40 eV above that."]}, "run_times": {"this_property": ["Our DFT code, r²SCAN+rVV10 single point with density of states (10 atoms, 5×5×5 k-mesh, 9×9×9 k-mesh for the density of states): 96 s on 16 vCPUs (Intel Xeon)."]}}